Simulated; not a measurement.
{"formula": "SrCu2In5", "space_group": "Immm", "property": "orbital make-up of the electronic states", "method": {"name": "r²SCAN, with Löwdin's projections of the states", "program": "our DFT code", "known_error": "In our tests on 61 crystals, our DFT code and VASP agreed within 0.05 eV on a centre and 1 point on a share nine times in ten, but another choice of orbitals often changes a share by 10 to 60% of itself, and typically moves a centre by 0.1 eV, or by 0.3 for an early metal's d and 0.7 for a metal's p."}, "notes": ["Our DFT code projects the states on free atoms' orbitals, made orthogonal by Löwdin's method, and our own script averages over energy, so counts and shares are approximate.", "A shell's centre is the mean energy of the middle 80% of its filled states, over all its element's atoms, and its marks are the means around their 10% and 90% points. Its count includes its share of the bonds, so a formally empty shell has one too.", "Energies are from the Fermi level, and states are counted down to −12 eV, or −17 for In 5s and In 5p. A shell may have gaps between its marks, so its centre is a mean and needn't be a level. Weight in a distant band can pull a mark far out, and the centre too.", "Densities of states are of both spins, and are converged to about 5%, except beside narrow peaks and in dips. Those at the Fermi level are averaged over about 0.1 eV, so beside a steep edge they take in its tail.", "The rest of the states lies in shells that aren't named, such as most elements' outer s, or in no orbital, as between the atoms. Most metals' empty p shells aren't projected on, so their neighbours' counts and shares take in part of that weight.", "The empty d shell of Sr is projected on for the shares, and not for the counts.", "The d shell of Sr is wide enough to take in part of the neighbours' states, so its weight at the Fermi level can be too high.", "These states are calculated without spin–orbit coupling, which would split In 5p."], "structure": {"cell": {"a": 4.387, "b": 7.784, "c": 10.741}, "sites": [["Sr", "2a", 0, 0, 0], ["Cu", "4j", 0.5, 0, 0.2568], ["In", "2d", 0.5, 0, 0.5], ["In", "8l", 0, 0.1961, 0.347]], "relaxed_in": "r²SCAN", "starting_structure": "a guess, made by putting other elements into a known structure and scaling its cell"}, "values": {"filled_shells": {"Cu 3d": {"electrons_per_atom": 9.7, "centre_eV": -3.47, "lower_mark_eV": -4.1, "upper_mark_eV": -2.8}, "In 5s": {"electrons_per_atom": 1.2, "centre_eV": -5.65, "lower_mark_eV": -9.1, "upper_mark_eV": -1.6}, "In 5p": {"electrons_per_atom": 2.3, "centre_eV": -3.33, "lower_mark_eV": -7.6, "upper_mark_eV": -0.7}}, "states_at_the_fermi_level_per_eV_per_atom": 0.28, "mean_states_per_eV_per_atom_in_ranges_from_the_fermi_level": {"−1.5 to 0 eV": 0.35, "−0.3 to 0 eV": 0.29, "0 to 0.3 eV": 0.3, "0 to 1.5 eV": 0.33}, "shares_at_the_fermi_level_percent": {"In 5p": 56, "In 5s": 17, "Sr 4d": 12, "Cu 3d": 7, "the rest": 8}, "states_at_the_fermi_level_per_eV_per_atom_of_its_element": {"Sr 4d": 0.27, "Cu 3d": 0.073, "In 5s": 0.077, "In 5p": 0.25}}, "ground_state": {"method": "r²SCAN", "program": "our DFT code", "energy_above_hull_meV_per_atom": 22, "magnetic_order": "none"}, "notes_on_the_results": {"notes": ["Within 1.5 eV of the Fermi level the density of states, per eV and atom and averaged over about 0.1 eV, is highest (0.50) at +1.25 eV. Within 1.5 eV of the Fermi level it is lowest (0.23) at +0.65 eV."]}, "run_times": {"this_property": ["Our DFT code, r²SCAN single point with density of states, 2 runs (8 atoms, 9×9×9 k-mesh, 17×17×17 k-mesh for the density of states): 35 to 54 s each on 16 vCPUs (AMD EPYC).", "Of these, the runs added for the analysis of the shells (methods run: r²SCAN) used 9.3 vCPU-minutes.", "Of these, the runs added for the analysis of the Fermi level (methods run: r²SCAN) used 14 vCPU-minutes.", "A calculation may also rest on runs that weren't added for it."]}}